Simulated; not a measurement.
{"property": "local vibrational modes of a defect", "host": "β-Ga₂O₃", "formula": "Ga2O3", "defect": "Be on a site of Ga paired with F on a site of O", "symbol": "Be_Ga–F_O", "charge": "+1", "space_group_of_the_host": "C2/m", "series": ["Local modes of Be on a site of Ga paired with another defect, in β-Ga₂O₃", "Local modes of Be_Ga–F_O in β-Ga₂O₃, by charge", "Local modes of Be_Ga–F_O(+1) across hosts"], "method": "Every value is calculated by DFT, and not measured, in the plane-wave PAW program VASP 6.6.1, and is in the meta-GGA r²SCAN unless it's under another method's name. The cell has 80 sites, on the lattice of r²SCAN in our DFT code, with one mean-value k-point, a cutoff of 500 eV and the PAW files Be, F_GW_new, Ga_d_GW and O_GW_new. Its charge has a uniform background, and its forces no correction for that. Each run began with a rough one in PBEsol, from neutral atoms, whose mismatch in charge can set off a BRMIX warning there. The form and spin that it starts from were the lowest at this charge in HSE06, in a search of many sites, shapes and spins in our DFT code, on an earlier build, in which this charge is stable for some Fermi levels. That leaves out states whose carrier spreads into the host's bands. Such a search misses a lower form in about 4% of cases. r²SCAN relaxed that start, and moved each light atom (Be#1 and F#2) by ±0.02 Å along three axes. The other force constants began as the perfect supercell's in r²SCAN, with guessed springs for new bonds. Those that a local mode needs were then calculated, by further moves along it, until at least 95% of it lay along calculated moves. That analysis is by our own code. To compare methods, the screened hybrid HSE06 and the GGAs PBEsol and RPBE were each set to relax the defect in that cell, and to move it there along the highest of those modes, up to three (only the highest of a degenerate set), allowing for a small change in their shape. All keep that one lattice. Each method's own would change its values. There is no dispersion term, spin–orbit coupling, temperature or zero-point expansion of the lattice.", "lab_check": "For modes of heavier atoms, r²SCAN passed a check against 45 measured lines in semiconductors, with none in an oxide. It found no mode for one. Its harmonic values of the rest were 2.0% off on average and 9% at worst, and its changes between defects in one host were 8% off, with the right sign in 269 of the 270 that were over 3%. HSE06 was about 2% off, and PBEsol and RPBE 3 to 4% too low. Over both H and heavier atoms, 45 isotope shifts were 4.6% off. Most of the measured lines were read in abstracts, reviews and tables, and no mode in a gap of the host's bands was among them.", "known_error": "In 95 defects in oxides, nitrides and other crystals with wide gaps, a cell of about twice this size changed local modes by 0.5% on average and 2.6% at most, but for one that relaxed otherwise. A 2×2×2 k-mesh changed those of about 120 defects by 0.2% on average and 3% at most. Harder PAW files at 950 eV changed 115 defects' modes by 0.5% on average and 7% at most. Moving every atom changed three defects' by at most 0.2%. A mode near a band's edge can count as local in one cell and not in another, and one can be missed if it's weakly localised, above all in a gap, or if it lies mostly on a displaced neighbour. Under 1,000 cm⁻¹ HSE06's values, which come from its forces, are now and then rough. ", "definitions": "A local mode here lies outside the perfect crystal's phonon bands (over 1% above their top, or in a gap and 2.5% clear of them), and has at least 30% of its kinetic energy on the light atoms and their neighbours. The defect's other atoms may have modes of their own, which are given apart, and only where they were calculated and lie over 2% above the bands. The point group is that of the atoms within about 3 Å of the defect, to 0.05 Å. Modes that it makes degenerate are given as one, at their mean, since the cell's shape and its k-points can split them, and can lower the point group too. Wavenumbers are harmonic unless they're called anharmonic, and are for each element's commonest isotope. Whether a mode shows in infrared absorption or Raman scattering isn't calculated. A light atom's force constants and own wavenumbers are with every other atom held, along its three principal axes, and aren't lines of a spectrum. Its quartiles are those of the wavenumbers among which its kinetic energy along that axis is shared once all atoms move. Inside the host's bands these are rough, since they rest mostly on the perfect crystal's force constants, and are no sharp lines. A small v is a vacancy.", "notes": ["In the search this charge was not stable in r²SCAN, so it may not occur in equilibrium.", "In r²SCAN an empty level lies only 0.19 eV above a filled one of the same spin, which can soften its modes too much.", "HSE06 has no values, as by our test it relaxed to another structure, or put the unpaired electrons elsewhere.", "PBEsol has no values, as by our test it relaxed to another structure, or put the unpaired electrons elsewhere.", "RPBE has no values, as by our test it relaxed to another structure, or put the unpaired electrons elsewhere."], "structure_in_r²SCAN": {"shape": "One Be lies on a 4-fold site of Ga, with 3 O at 1.58 to 1.69 Å and 1 F at 1.84 Å. One F lies on a 3-fold site of O, with 1 Be at 1.84 Å, 2 Ga at 2.16 to 2.18 Å and 3 O at 2.66 to 2.74 Å. Those two atoms are 1.84 Å apart.", "point_group": "C1", "atoms_Å": {"Be#1": "0.000 0.000 0.000", "F#2": "-0.437 -0.083 -1.788", "O#3": "0.898 1.302 0.056", "O#4": "-1.288 -0.057 1.010", "O#5": "0.877 -1.435 0.150", "Ga#6": "-0.123 -1.647 -3.239", "Ga#7": "-0.111 1.527 -3.220", "O#8": "0.433 -1.588 2.650"}, "largest_force_left_eV/Å": 0.009}, "electrons_in_r²SCAN": {"net_spin_μB": 1, "moments_in_the_atoms'_spheres_μB": {"O#5": 0.47, "O#8": 0.25}, "least_gap_within_one_spin_at_the_k_point_eV": 0.19, "energies_of_other_net_spins_above_it_unrelaxed_eV": {"3 μB": 3.93}}, "top_of_the_host's_phonon_bands_in_r²SCAN": "809 cm⁻¹, from the force constants of a perfect cell of 170 sites. Those lack the long-range field of the longest longitudinal optical waves, which may lie higher, or in a gap. Without that field a gap among the optical bands can also close, and a mode in it then isn't listed.", "local_modes": [{"r²SCAN_wavenumber_cm⁻¹": 836, "degeneracy": 1, "lies": "3% above the host's phonon bands, but so near them that the longest longitudinal optical waves, which the cell lacks, may reach it", "motion": "It mainly stretches O#3–Be#1.", "shares_of_its_kinetic_energy": {"Be#1": 0.58, "O#3": 0.22, "O#4": 0.03}, "moves_for_a_longest_of_1": {"Be#1": "-0.66 -0.74 0.14", "O#3": "0.23 0.41 0.00", "O#4": "0.14 0.05 -0.07", "O#5": "0.06 0.07 0.01"}, "changes_of_bonds_with_those_moves": {"Be#1–O#3": 1.44, "Be#1–O#4": -0.78, "Be#1–O#5": -0.32, "F#2–O#3": 0.33}, "isotopes_in_r²SCAN": [{"change": "¹⁸O in place of ¹⁶O at O#3", "wavenumber_cm⁻¹": 827, "shift_cm⁻¹": -9.4}]}], "light_atoms_in_r²SCAN": [{"atom": "Be#1", "neighbours_Å": {"O#3": 1.583, "O#4": 1.638, "O#5": 1.689, "F#2": 1.843}, "principal_axes": [{"axis": "-0.63 -0.76 0.14", "force_constant_eV/Å²": 17.6, "own_wavenumber_cm⁻¹": 728, "quartiles_cm⁻¹": [540, 840, 840]}, {"axis": "-0.70 0.64 0.31", "force_constant_eV/Å²": 11.1, "own_wavenumber_cm⁻¹": 579, "quartiles_cm⁻¹": [500, 610, 650]}, {"axis": "0.33 -0.10 0.94", "force_constant_eV/Å²": 5.64, "own_wavenumber_cm⁻¹": 413, "quartiles_cm⁻¹": [280, 380, 500]}]}, {"atom": "F#2", "neighbours_Å": {"Be#1": 1.843, "Ga#6": 2.156, "Ga#7": 2.179, "O#3": 2.665}, "principal_axes": [{"axis": "0.14 0.76 0.64", "force_constant_eV/Å²": 5.17, "own_wavenumber_cm⁻¹": 272, "quartiles_cm⁻¹": [180, 240, 270]}, {"axis": "-0.82 -0.27 0.51", "force_constant_eV/Å²": 4.52, "own_wavenumber_cm⁻¹": 254, "quartiles_cm⁻¹": [200, 230, 260]}, {"axis": "-0.56 0.59 -0.58", "force_constant_eV/Å²": 4.22, "own_wavenumber_cm⁻¹": 246, "quartiles_cm⁻¹": [160, 230, 240]}]}], "bonds_by_method_Å": {"mean from Be#1 to O#3 and O#4": {"r²SCAN": 1.611}, "F#2–Be#1": {"r²SCAN": 1.843}}, "host_crystal": {"primitive_cell_Å": ["0.0000 3.0398 0.0000", "-1.3888 0.0000 5.6410", "6.1283 -1.5199 0.0022"], "supercell_matrices": {"80 sites": [[-1, 1, -1], [2, 0, -1], [-3, -1, -1]]}}, "run_times": ["r²SCAN relaxation, force constants and local modes, in VASP, in the small cell (80 atoms): 5,038 s on 16 vCPUs (AMD EPYC).", "HSE06 relaxation and displacements, in VASP, in the small cell (80 atoms): 9,426 s on 32 vCPUs (AMD EPYC).", "PBEsol relaxation and displacements, in VASP, in the small cell (80 atoms): 1,960 s on 16 vCPUs (AMD EPYC).", "RPBE relaxation and displacements, in VASP, in the small cell (80 atoms): 2,076 s on 16 vCPUs (Intel Xeon).", "r²SCAN single point at another spin, in VASP, in the small cell (80 atoms): 339 s on 16 vCPUs (Intel Xeon)."]}